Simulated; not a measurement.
{"formula": "LiLuP2S6", "space_group": "C2/c", "property": "Bader charges", "method": {"name": "r²SCAN+rVV10, with Bader's analysis of the density", "program": "our DFT code", "known_error": "In our tests on over 100 crystals, our DFT code's and VASP's mean charges of an element differed by 0.01 e in the median, and by about 0.3 e at most, in perchlorates, where our DFT code's match a calculation with all the electrons."}, "notes": ["A Bader charge is not an oxidation state: in a salt it's usually smaller, and in an alloy it also counts how the atoms share the space.", "Our own script averages the atoms' charges, and gives any maximum of the density on a bond between two like atoms of a non-metal or metalloid to those atoms.", "The remaining notes are on the crystal's structure and ground state.", "The gap in r²SCAN+rVV10 is typically 20 to 30% too narrow, by our tests."], "structure": {"cell": {"a": 7.022, "b": 10.938, "c": 11.721, "beta": 94.63}, "sites": [["Li", "4e", 0, 0.1431, 0.25], ["Lu", "4e", 0, 0.505, 0.25], ["P", "8f", 0.1459, 0.1733, 0.7191], ["S", "8f", 0.1621, 0.3268, 0.6231], ["S", "8f", 0.1683, 0.0202, 0.6232], ["S", "8f", 0.1711, 0.3265, 0.1372]], "relaxed_in": "r²SCAN+rVV10", "starting_structure": "a guess, made by putting other elements into another crystal's structure, and relaxing or resizing it with learned potentials"}, "values": {"mean_charges_e": {"Li": 0.91, "Lu": 2.0, "P": 1.27, "S": -0.91}, "mean_basin_volumes_Å3": {"Li": 3.9, "Lu": 13.9, "P": 10.9, "S": 30.8}}, "ground_state": {"method": "r²SCAN+rVV10", "program": "our DFT code", "energy_above_hull_meV_per_atom": 0, "magnetic_order": "none"}, "run_times": {"this_property": ["Our DFT code, r²SCAN+rVV10 single point with Bader charges (20 atoms, 108 k-points): 21 s on 16 vCPUs (Intel Xeon)."]}}